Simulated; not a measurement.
{"formula": "BaCu4Sn2", "space_group": "I4/mcm", "property": "orbital make-up of the electronic states", "method": {"name": "r²SCAN, with Löwdin's projections of the states", "program": "our DFT code", "known_error": "In our tests on 61 crystals, our DFT code and VASP agreed within 0.05 eV on a centre and 1 point on a share nine times in ten, but another choice of orbitals often changes a share by 10 to 60% of itself, and typically moves a centre by 0.1 eV, or by 0.3 for an early metal's d and 0.7 for a metal's p."}, "notes": ["Our DFT code projects the states on free atoms' orbitals, made orthogonal by Löwdin's method, and our own script averages over energy, so counts and shares are approximate.", "A shell's centre is the mean energy of the middle 80% of its filled states, over all its element's atoms, and its marks are the means around their 10% and 90% points. Its count includes its share of the bonds, so a formally empty shell has one too.", "Energies are from the Fermi level, and states are counted down to −12 eV, or −17 for Ba 5p, Sn 5s and Sn 5p. A shell may have gaps between its marks, so its centre is a mean and needn't be a level. Weight in a distant band can pull a mark far out, and the centre too.", "Densities of states are of both spins, and are converged to about 5%, except beside narrow peaks and in dips. Those at the Fermi level are averaged over about 0.1 eV, so beside a steep edge they take in its tail.", "The rest of the states lies in shells that aren't named, such as most elements' outer s, or in no orbital, as between the atoms. Most metals' empty p shells aren't projected on, so their neighbours' counts and shares take in part of that weight.", "The empty d shell of Ba is projected on for the shares, and not for the counts.", "The d shell of Ba is wide enough to take in part of the neighbours' states, so its weight at the Fermi level can be too high.", "These states are calculated without spin–orbit coupling, which would split Ba 5p and Sn 5p."], "structure": {"cell": {"a": 8.375, "c": 7.728}, "sites": [["Ba", "4a", 0, 0, 0.25], ["Cu", "16l", 0.13, 0.63, 0.1584], ["Sn", "8h", 0.3371, 0.8371, 0]], "relaxed_in": "r²SCAN", "starting_structure": "a guess, made by putting other elements into a known structure and scaling its cell"}, "values": {"filled_shells": {"Ba 5p": {"electrons_per_atom": 6.0, "centre_eV": -13.73, "lower_mark_eV": -14.1, "upper_mark_eV": -12.9}, "Cu 3d": {"electrons_per_atom": 9.8, "centre_eV": -3.05, "lower_mark_eV": -4.0, "upper_mark_eV": -2.1}, "Sn 5s": {"electrons_per_atom": 1.6, "centre_eV": -7.68, "lower_mark_eV": -9.4, "upper_mark_eV": -2.7}, "Sn 5p": {"electrons_per_atom": 3.6, "centre_eV": -2.81, "lower_mark_eV": -5.7, "upper_mark_eV": -0.5}}, "states_at_the_fermi_level_per_eV_per_atom": 0.33, "mean_states_per_eV_per_atom_in_ranges_from_the_fermi_level": {"−1.5 to 0 eV": 0.47, "−0.3 to 0 eV": 0.4, "0 to 0.3 eV": 0.28, "0 to 1.5 eV": 0.23}, "shares_at_the_fermi_level_percent": {"Sn 5p": 47, "Cu 3d": 21, "Ba 5d": 16, "Sn 5s": 3, "the rest": 13}, "states_at_the_fermi_level_per_eV_per_atom_of_its_element": {"Ba 5d": 0.37, "Cu 3d": 0.12, "Sn 5s": 0.034, "Sn 5p": 0.55}}, "ground_state": {"method": "r²SCAN", "program": "our DFT code", "energy_above_hull_meV_per_atom": 72, "magnetic_order": "none"}, "notes_on_the_results": {"notes": ["Within 1.5 eV of the Fermi level the density of states, per eV and atom and averaged over about 0.1 eV, is highest (0.55) at the lower end of that range. Within 1.5 eV of the Fermi level it is lowest (0.18) at +1.05 eV."]}, "run_times": {"this_property": ["Our DFT code, r²SCAN single point with density of states, 2 runs (14 atoms, 6×6×6 k-mesh, 12×12×12 k-mesh for the density of states): 34 to 61 s each on 16 vCPUs (Intel Xeon).", "Of these, the runs added for the analysis of the shells (methods run: r²SCAN) used 16 vCPU-minutes.", "Of these, the runs added for the analysis of the Fermi level (methods run: r²SCAN) used 9.1 vCPU-minutes.", "A calculation may also rest on runs that weren't added for it."]}}